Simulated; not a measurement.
{"property": "nucleation of a metal on a surface: a small cluster, flat against heaped", "metal": "Ti", "atoms": 4, "substrate": "Al(111)", "series": ["Ti clusters on Al(111), by the number of atoms", "Clusters of 4 atoms on Al(111), by the metal", "Clusters of 4 Ti atoms, by the substrate"], "slab": "The slab was cut from the bulk crystal, and its lowest 32 atoms are held. Its cell has 64 atoms.", "method": "Plane-wave PAW DFT, with a dipole correction, a 3×3 k-mesh and 0.15 eV of Gaussian smearing, from which the energies are extrapolated to none. r²SCAN+rVV10 (cutoff 450 eV) chose the structures. RPBE (420 eV) and PBEsol (420 eV) relaxed those again wherever they give a value, with no wider search. Each of these has its own lattice constant. In the DFT code each final energy had a search for lower electronic states with collinear spins, which doesn't try every magnetic order. There is no spin–orbit, zero-point or thermal term, and no vibrations were calculated. The free atom is in each method's lowest state, which needn't be the real atom's.", "search": "The learned potentials PET-MAD-S v1.6.0 and PET-OMat-S v1.0.0 (with D3) relaxed 200 random, grown and altered starts, and any that split or came within 4.3 Å of its periodic image was dropped. r²SCAN+rVV10 at 450 eV on a 2×2 k-mesh shifted off Γ began to relax 10 of their low structures, and went on with 4, of which 3 had the full settings. A potential also chose some of the relaxations' steps, but every structure here ends on DFT's own forces (at most 0.06 eV/Å, or 0.08 in the other relaxed methods).", "definitions": "A cluster is heaped if an atom sits on top of others, or stands over 1.2 Å above one and clearly further from the slab, so an upright one counts. Any other is called flat, and can be tilted, puckered or even three-dimensional. Either may be a saddle. One under which a bond of the slab has parted counts apart, as reacted. Reactions, alloying and defects weren't searched for. But for their difference, the energies are of the lower of flat and heaped, and a positive binding is a gain.", "known_errors": "This method missed our own marks against measurements. In r²SCAN+rVV10, dimers' binding on metals had a median error of 47% (0.09 eV; always guessing the measured median gives 34%), too strong in 6 of 14, with the right sign in 10 of 11 changes over 0.1 eV. Lone atoms' binding, nearly all on metals, had a median error of 26% (0.53 eV; always guessing the measured median gives 15%), too strong in 21 of 26, with the right sign in 48 of 62 changes over 0.1 eV. Whether the flat cluster of six is the lower gave the observed wetting in 50 of 59 pairs, and wrongly said 'wets' in 9 and 'does not wet' in 0, while guessing that metals alone are wetted gets 50. No nitride, silica or passivated face was among these. A search of twice the effort from another seed, on 25 random pairs of this sort, ended over 0.1 eV lower for 8 of 129 structures and as much higher for 1 (by at most 1.2 eV, or 11% of that one's binding against free atoms). It found 6 forms that the first hadn't, and missed 3. With a denser mesh (and a metal one layer thicker) or a wider sheet, the binding per atom of 12 clusters of four against free atoms moved by at most 0.09 eV (2%). Heaped less flat moved by at most 0.11 eV (10% of its mean size), but for one case whose new search missed the lowest heap, by 2.0 eV.", "energies_eV": {"heaped less flat, for the whole cluster (positive if flat is lower)": {"r²SCAN+rVV10": 0.99, "RPBE": 0.83, "PBEsol": 0.99}, "binding per atom, against lone adatoms": {"r²SCAN+rVV10": 0.86, "RPBE": 0.93, "PBEsol": 1.07}, "binding of the last atom, against a lone adatom": {"r²SCAN+rVV10": 0.92, "RPBE": 1.04, "PBEsol": 1.17}, "energy per atom over the bulk metal": {"r²SCAN+rVV10": 1.06, "RPBE": 0.91, "PBEsol": 1.05}, "binding per atom, against free atoms": {"r²SCAN+rVV10": 3.81, "RPBE": 3.9, "PBEsol": 4.78}, "binding against two clusters, of 2 and 2 atoms": {"r²SCAN+rVV10": 1.66, "PBEsol": 1.48}}, "agreement_on_the_sign": {"heaped less flat, for the whole cluster (positive if flat is lower)": "all 3 methods agree", "binding per atom, against lone adatoms": "all 3 methods agree"}, "structures_in_r²SCAN+rVV10": {"surface_cell_ang": [[11.28, 0.0], [5.64, 9.77]], "flat": {"shape": "planar", "raised_atoms": 0, "distances_between_neighbours_ang": [2.59, 2.73, 2.74, 2.76, 2.77], "each_atom's_nearest_in_the_slab_ang": ["Al 2.59, Al 2.80, Al 2.80", "Al 2.58, Al 2.77, Al 2.87, Al 2.88", "Al 2.58, Al 2.79, Al 2.80", "Al 2.57, Al 2.77, Al 2.87, Al 2.89"], "heights_over_the_clean_slab's_highest_atom_but_H_ang": [1.9, 2.13, 1.88, 2.12], "largest_move_of_a_slab_atom_but_H_ang": 0.55, "atoms'_Hirshfeld_moments_muB": [0.0, 1.6, -0.1, -1.6], "moment_of_the_cell_muB": 0.0, "work_function_eV": 3.52, "binding_within_the_cluster_lifted_off_and_frozen_eV": 5.63, "binding_of_that_frozen_cluster_to_the_slab_eV": 9.62, "distance_to_its_periodic_image_ang": 6.5, "atoms_from_its_middle_ang": ["Ti 0.01 1.29 -0.11", "Ti 2.41 0.01 0.12", "Ti -0.01 -1.30 -0.13", "Ti -2.41 0.00 0.12"], "nearest_slab_atoms_ang": ["Al -1.32 0.01 -2.21", "Al 1.32 -0.01 -2.21", "Al 0.00 -2.71 -2.29", "Al 0.00 2.67 -2.30", "Al -4.23 0.00 -1.97", "Al 4.23 0.00 -1.97", "Al -2.66 -2.36 -1.48", "Al 2.66 2.36 -1.51", "Al 2.67 -2.37 -1.49", "Al -2.67 2.36 -1.52"]}, "heaped": {"shape": "three-dimensional", "raised_atoms": 1, "distances_between_neighbours_ang": [2.57, 2.57, 2.57, 2.67, 2.67, 2.68], "each_atom's_nearest_in_the_slab_ang": ["Al 2.65, Al 2.70, Al 2.89, Al 2.92", "Al 2.65, Al 2.70, Al 2.89, Al 2.92", "Al 4.26", "Al 2.65, Al 2.70, Al 2.89, Al 2.92"], "heights_over_the_clean_slab's_highest_atom_but_H_ang": [2.02, 2.02, 4.07, 2.02], "largest_move_of_a_slab_atom_but_H_ang": 0.37, "atoms'_Hirshfeld_moments_muB": [0.4, 0.4, 1.4, 0.4], "moment_of_the_cell_muB": 2.5, "work_function_eV": 3.41, "binding_within_the_cluster_lifted_off_and_frozen_eV": 6.64, "binding_of_that_frozen_cluster_to_the_slab_eV": 7.63, "distance_to_its_periodic_image_ang": 9.0, "atoms_from_its_middle_ang": ["Ti 1.54 -0.02 -0.51", "Ti -0.79 -1.33 -0.51", "Ti 0.00 0.00 1.54", "Ti -0.75 1.35 -0.51"], "nearest_slab_atoms_ang": ["Al 2.96 0.01 -2.75", "Al -1.48 -2.56 -2.75", "Al -1.48 2.57 -2.74", "Al 0.00 0.00 -2.73", "Al 1.37 -2.37 -2.19", "Al -2.74 0.01 -2.18", "Al 1.37 2.38 -2.18"]}}, "lone_adatom": {"binding_against_the_free_atom_eV": {"r²SCAN+rVV10": 2.95, "RPBE": 2.97, "PBEsol": 3.71}, "in_r²SCAN+rVV10": {"each_atom's_nearest_in_the_slab_ang": ["Al 2.59, Al 2.59, Al 2.79"], "heights_over_the_clean_slab's_highest_atom_but_H_ang": [1.94], "largest_move_of_a_slab_atom_but_H_ang": 0.24, "atoms'_Hirshfeld_moments_muB": [2.0], "moment_of_the_cell_muB": 1.9, "work_function_eV": 3.5}}, "free_atom's_unpaired_electrons": {"r²SCAN+rVV10": 4.0, "RPBE": 3.7, "PBEsol": 4.0}, "bulk_metal_cohesive_energy_eV": {"r²SCAN+rVV10": 4.87, "RPBE": 4.81, "PBEsol": 5.82}, "clean_slab_in_r²SCAN+rVV10": {"work_function_eV": 4.14}, "other_runs": "Those of the lone adatom, the clean slab and the other references are in this pair's record of two atoms, and each smaller cluster's in its own.", "run_times": ["search for a cluster's structures on the learned potential PET-MAD-S v1.6.0 (68 atoms): 409 s on 8 vCPUs (AMD EPYC).", "search for a cluster's structures on the learned potential PET-OMat-S v1.0.0 (68 atoms): 244 s on 8 vCPUs (AMD EPYC).", "r²SCAN+rVV10 points of a first look at a cluster (first steps chosen on PET-MAD-S v1.6.0, corrected to them), in the DFT code, 5 runs (68 atoms): 133 to 303 s each on 8 vCPUs (AMD EPYC, AMD EPYC 9755, Intel Xeon).", "r²SCAN+rVV10 points of a first look at a cluster (first steps chosen on PET-OMat-S v1.0.0, corrected to them), in the DFT code, 5 runs (68 atoms): 122 to 438 s each on 8 vCPUs (AMD EPYC 9755, Intel Xeon).", "r²SCAN+rVV10 points that relax a cluster, with the search for lower states (first steps chosen on PET-OMat-S v1.0.0, corrected to them), in the DFT code, 2 runs (68 atoms): 860 to 946 s each on 16 vCPUs (AMD EPYC, Intel Xeon).", "r²SCAN+rVV10 points that relax a cluster, with the search for lower states (first steps chosen on PET-MAD-S v1.6.0, corrected to them), in the DFT code (68 atoms): 883 s on 16 vCPUs (Intel Xeon).", "RPBE points that relax a cluster, with the search for lower states (first steps chosen on PET-OMat-S v1.0.0, corrected to them), in the DFT code (68 atoms): 185 s on 16 vCPUs (AMD EPYC).", "PBEsol points that relax a cluster, with the search for lower states (first steps chosen on PET-OMat-S v1.0.0, corrected to them), in the DFT code (68 atoms): 162 s on 16 vCPUs (Intel Xeon).", "r²SCAN+rVV10 single points of a cluster lifted off its slab, with the search for lower states, in the DFT code, 2 runs (4 atoms): 502 to 520 s each on 8 vCPUs (AMD EPYC).", "RPBE points that relax a cluster, with the search for lower states (first steps chosen on PET-MAD-S v1.6.0, corrected to them), in the DFT code (68 atoms): 250 s on 16 vCPUs (Intel Xeon).", "PBEsol points that relax a cluster, with the search for lower states (first steps chosen on PET-MAD-S v1.6.0, corrected to them), in the DFT code (68 atoms): 215 s on 16 vCPUs (Intel Xeon)."]}